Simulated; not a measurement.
{"formula": "V2CSe2", "space_group": "R-3m", "property": "magnetic ordering temperature, exchange couplings and magnons", "method": {"name": "r²SCAN linear response, with a classical Monte Carlo", "program": "The DFT code and UppASD 6.0.2"}, "notes": ["The spins are turned slightly, with all the electrons free to relax, and the energy is mapped on E = −Σ J e·e over pairs of unit vectors, so a positive J favours parallel spins.", "The Curie–Weiss temperature is much rougher than an ordering temperature, and can have the wrong sign where couplings compete.", "A coupling's neighbours are the number of such pairs that an atom of its first site has, on average."], "caution": "Some of these results are doubtful; see the notes after them.", "values": {"neel_temperature_K": 36, "mean_field_temperature_K": 58, "curie_weiss_temperature_K": -85, "model_keeps_the_order": true, "magnon_bandwidth_meV": 161, "fastest_magnon_speed_km_per_s": 100, "mean_spins_by_hirshfeld_partitioning_μB": {"V": 0.25}, "chief_couplings": [{"pair": "V–V", "distance_Å": 2.77, "neighbours": 3, "spins": "33% opposed", "J_meV": -0.18}, {"pair": "V–V", "distance_Å": 3.12, "neighbours": 6, "spins": "67% opposed", "J_meV": -1.87}, {"pair": "V–V", "distance_Å": 4.17, "neighbours": 3, "spins": "opposed", "J_meV": -2.84}, {"pair": "V–V", "distance_Å": 5.21, "neighbours": 4, "spins": "half opposed", "J_meV": -0.1}, {"pair": "V–V", "distance_Å": 5.21, "neighbours": 2, "spins": "parallel", "J_meV": -0.06}, {"pair": "V–V", "distance_Å": 5.4, "neighbours": 6, "spins": "67% opposed", "J_meV": 0.15}, {"pair": "V–V", "distance_Å": 6.24, "neighbours": 6, "spins": "parallel", "J_meV": 0.18}, {"pair": "V–V", "distance_Å": 9.25, "neighbours": 1, "spins": "opposed", "J_meV": -0.32}, {"pair": "V–V", "distance_Å": 9.25, "neighbours": 2, "spins": "parallel", "J_meV": -0.24}]}, "structure": {"cell": {"a": 3.12, "c": 26.925}, "sites": [["V", "6c", 0, 0, 0.3724], ["C", "3a", 0, 0, 0], ["Se", "6c", 0, 0, 0.2306]], "relaxed_in": "r²SCAN+rVV10", "starting_structure": "a guess, made by putting other elements into a structure that a learned potential had relaxed, and scaling its cell"}, "ground_state": {"method": "r²SCAN+rVV10", "program": "dft", "energy_above_hull_meV_per_atom": 108, "magnetic_order": "antiferromagnetic", "kind_of_order_is_decided_in_this_method": false}, "notes_on_the_results": {"notes": ["The state that began with all its spins parallel has lost its moments, and lies 0.8 meV per spin above this order in r²SCAN+rVV10, which is far less than parallel spins do in the model. So its spins don't follow the model, and none of these values can be relied on.", "No d or f shell in it has a moment of over 0.25 μB, so the model takes the atoms with the largest moments for its spins. Such moments needn't act as rigid spins, so its temperatures may be far off.", "In this calculation it is a metal. The spins of V are given the atoms' own moments, by Hirshfeld's partitioning, since the DFT code's figure for the moment that turns with each is much smaller, or of the other sign. The magnons depend on that choice, and are rough.", "All of one atom's couplings add up to: V +15.4 meV. In such a sum each counts as positive where it favours this order. The model fades them out between 12 and 24 Å, and each sum is of the faded ones, though the chief couplings are given whole. Pairs that the crystal's symmetry relates have different couplings in this order, which no Heisenberg model on a rigid lattice would give. The couplings are therefore averaged for all but the magnons, and then add up to: V +15.0 meV. In the model, parallel spins lie 19 meV per spin above this order, with the structure held.", "Cooled in UppASD, the model ends in another collinear order, 0.04 meV per spin below this order. That gain is only 0.6% of the cooled state's energy. In that state the V–V pairs at 9.28 Å that are parallel in this order have a mean cosine of −1.00, and the V–V pairs at 13.09 Å that are opposed in this order have a mean cosine of +1.00. It differs only in how its layers are stacked, so it counts as the same. But the DFT code, with all the couplings that its k-mesh gives and none faded out, warned that the order is unstable. So it is doubtful that the order holds, though the model keeps it.", "In one direction its order has next to no stiffness, since its layers or chains are hardly coupled or since couplings cancel, and a lone layer or chain of such spins never quite orders. So the Monte Carlo's figure is only an estimate: the temperature at which the order spreads across the finite sample that was simulated, or across one of its layers. Whether and where the real crystal orders would depend on its anisotropy and on quantum fluctuations, which are left out. Couplings that oppose this order cancel 34% of those that favour it. The Monte Carlo's figure is sensitive to errors in that share.", "The magnons are from linear spin-wave theory without anisotropy. The long waves' speed in the slowest direction couldn't be settled. The higher magnons would be broadened by the electrons' spin flips. The model holds these small moments at a fixed size, so its magnons may be far off.", "The response is on a k-mesh of 800 points, with a smearing of 0.1 eV.", "Moments this small change their size as they turn, which the model leaves out, so the temperatures may be wrong by a factor of two or more.", "A metal's distant couplings converge slowly. In our test on 142 metals of up to 16 atoms, by the force theorem, a k-mesh 1.5 times as fine, with the couplings faded out by 36 Å, changed the mean-field temperature by a median 1%. It changed those stiffnesses and magnon speeds that we would give as values by a median 3%, and one in ten by over 14%, and it reversed the order's stability against small turns in 9 of the metals.", "The remaining notes are on the crystal's structure and ground state.", "The magnetic order is undecided, since the lowest states are too close to rank with confidence. DFT often gives a metal weak moments that the real one lacks, so this one's may not be real."]}, "run_times": {"this_property": ["r²SCAN single point (10 atoms, 135 k-points, spin-polarised, light settings): 15 s on 4 vCPUs (Intel Xeon).", "r²SCAN single point with exchange couplings (10 atoms, 800 k-points, spin-polarised): 12 min on 16 vCPUs (Intel Xeon).", "UppASD, classical Heisenberg Monte Carlo temperature scan with the model's ground state and spin waves (4 spins and 3,100 couplings per cell, supercells of some thousands of spins): 24 min on 2 vCPUs (AMD EPYC).", "Together these used 4.1 vCPU-hours."]}}